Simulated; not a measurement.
{"material": "amorphous Sb₂₄Ge₂₁Si₁₃Te₄₂", "family": "chalcogenide glasses", "design": {"Ge": 21, "As": 0, "Sb": 24, "Si": 13, "Ga": 0, "chalcogens": {"Te": 100}}, "nominal_atomic_percent": {"Sb": 24, "Ge": 21, "Si": 13, "Te": 42.0}, "method": "One small cell of this glass, which a learned potential quenched from the melt. r²SCAN-D3 in the DFT code relaxed the atoms without spin, in a cell whose volume the potential had set, and HSE06 was run on the result. A gap lies between a cell's highest filled and lowest empty levels at Γ. The gap without tail states leaves about four orbitals per hundred atoms out of each band. The formation energy is from the elements' crystals, with no correction. The quench is many orders of magnitude faster than any real melt's, and the glass has no hydrogen or pores, so a deposited film may be denser or lighter. This composition may crystallise or unmix when it is really melted. In tests r²SCAN-D3 lowered the potential's resting cells by 20 to 75 meV/atom, so the potential's structures are approximate.", "check_against_measurements": "None of these values has been checked against measurements.", "atoms_in_the_cell": {"Ge": 17, "Sb": 20, "Si": 11, "Te": 35}, "shows_crystalline_order": false, "formation_energy_ev_per_atom": 0.061, "r2scan_gap_ev": 0.242, "r2scan_gap_without_tail_states_ev": 1.152, "hse06_gap_ev": 0.344, "hse06_gap_without_tail_states_ev": 1.441, "relaxation": {"converged": true, "steps": 12, "energy_change_ev": -2.035, "largest_force_left_ev_per_angstrom": 0.029}, "structure_from_the_learned_potential": {"cubic_cell_side_angstrom": 13.894, "positions_angstrom": {"Ge": [[5.991, 3.959, 1.629], [4.686, 8.605, 11.714], [12.387, 11.525, 9.882], [11.439, 1.513, 0.791], [10.788, 3.291, 2.616], [8.687, 13.071, 11.688], [12.517, 9.472, 0.957], [1.827, 5.793, 10.67], [7.464, 1.975, 1.86], [6.172, 13.128, 6.176], [2.482, 6.927, 8.58], [0.228, 11.869, 6.467], [7.28, 5.827, 2.602], [10.263, 11.738, 13.097], [2.426, 12.373, 5.391], [1.636, 13.861, 13.626], [13.247, 3.305, 0.261]], "Sb": [[13.537, 7.197, 1.977], [4.552, 8.458, 4.656], [12.351, 13.72, 5.521], [9.89, 9.498, 3.731], [12.144, 11.198, 2.99], [0.94, 2.938, 2.392], [6.411, 0.394, 12.607], [5.188, 3.161, 7.687], [3.155, 6.198, 1.051], [2.288, 3.046, 7.856], [1.529, 5.568, 6.465], [12.66, 5.771, 7.5], [7.697, 5.727, 5.246], [0.571, 12.928, 8.892], [12.901, 8.926, 10.438], [9.778, 5.594, 1.507], [4.815, 5.722, 5.736], [5.17, 1.308, 4.689], [7.755, 4.599, 10.79], [5.429, 7.77, 1.974]], "Si": [[4.427, 0.056, 2.477], [4.986, 4.952, 13.522], [10.441, 9.428, 13.605], [10.082, 13.166, 6.696], [12.19, 0.647, 12.485], [0.434, 9.513, 6.897], [12.55, 8.379, 7.923], [7.09, 13.739, 8.305], [10.425, 11.611, 8.461], [5.386, 4.732, 9.723], [12.373, 12.252, 12.159]], "Te": [[13.892, 0.299, 1.977], [8.379, 12.208, 5.05], [8.951, 1.409, 7.628], [12.597, 5.77, 13.575], [8.858, 6.039, 8.781], [2.182, 7.668, 12.521], [1.231, 8.422, 4.799], [3.569, 1.71, 0.702], [4.467, 12.374, 11.824], [10.374, 9.39, 7.173], [7.29, 8.493, 5.543], [5.222, 0.909, 9.567], [10.423, 0.946, 10.703], [2.46, 1.2, 5.507], [8.478, 9.254, 1.265], [11.187, 6.914, 3.666], [8.969, 2.604, 13.71], [0.433, 1.968, 12.024], [4.388, 11.371, 6.856], [6.707, 13.255, 1.544], [4.671, 10.4, 13.767], [8.796, 2.366, 4.063], [4.009, 4.225, 3.43], [10.242, 8.225, 11.408], [7.996, 11.599, 9.536], [5.114, 7.082, 8.769], [3.667, 3.885, 11.482], [13.233, 5.062, 10.155], [6.664, 6.671, 12.636], [10.246, 12.832, 1.614], [13.026, 1.237, 7.893], [0.281, 10.879, 13.298], [12.825, 3.609, 4.278], [1.99, 9.521, 8.931], [3.028, 11.869, 2.856]]}}, "structure_relaxed_by_dft": {"cubic_cell_side_angstrom": 13.894, "positions_angstrom": {"Ge": [[5.889, 3.929, 1.801], [5.072, 8.565, 11.637], [12.385, 11.56, 9.935], [11.737, 1.332, 0.961], [10.752, 3.135, 2.489], [8.711, 13.157, 11.861], [12.532, 9.364, 0.995], [1.815, 5.484, 10.372], [7.394, 1.959, 1.971], [6.116, 13.16, 6.181], [2.42, 7.029, 8.541], [0.162, 12.089, 6.566], [7.256, 5.842, 2.495], [10.26, 11.774, 13.269], [2.397, 12.432, 5.41], [1.668, 13.708, 13.572], [13.483, 3.237, 0.435]], "Sb": [[13.488, 6.987, 1.986], [4.335, 8.457, 4.503], [12.301, 13.823, 5.493], [10.055, 9.299, 3.957], [12.429, 10.846, 3.232], [1.227, 2.659, 2.508], [6.265, 0.304, 12.577], [5.03, 3.29, 7.53], [3.092, 6.194, 0.848], [2.22, 3.513, 8.158], [1.527, 5.712, 6.426], [12.558, 5.86, 7.346], [7.678, 5.957, 5.126], [0.474, 13.142, 8.977], [13.026, 8.944, 10.367], [9.626, 5.316, 1.189], [4.859, 5.771, 5.769], [5.076, 1.287, 4.654], [7.883, 4.637, 10.581], [5.302, 7.752, 1.892]], "Si": [[4.395, 13.876, 2.483], [5.061, 4.905, 13.606], [10.427, 9.464, 13.686], [10.102, 13.156, 6.777], [12.177, 0.601, 12.579], [0.046, 9.714, 6.757], [12.355, 8.442, 7.893], [7.098, 13.892, 8.269], [10.375, 11.612, 8.552], [5.485, 4.774, 9.589], [12.363, 12.203, 12.249]], "Te": [[0.031, 0.115, 1.983], [8.395, 12.192, 5.165], [9.062, 1.44, 7.654], [12.805, 5.645, 13.5], [8.831, 5.789, 8.337], [2.59, 7.578, 12.248], [0.629, 8.997, 4.415], [3.533, 1.565, 0.611], [4.608, 12.126, 11.801], [10.005, 9.292, 7.528], [7.016, 8.745, 5.226], [5.535, 1.182, 9.827], [10.417, 1.009, 10.822], [2.482, 1.124, 5.706], [8.634, 9.056, 1.49], [11.206, 6.706, 3.732], [8.642, 2.828, 13.732], [0.447, 1.897, 12.11], [4.321, 11.442, 6.928], [6.762, 13.223, 1.799], [5.075, 10.147, 13.849], [8.872, 2.276, 4.097], [3.899, 4.256, 3.478], [10.254, 8.411, 11.424], [8.014, 11.776, 9.639], [5.112, 7.16, 8.62], [4.055, 3.782, 11.565], [12.99, 5.368, 10.092], [6.805, 6.573, 12.676], [10.238, 12.9, 1.719], [12.986, 1.462, 7.804], [0.277, 10.751, 13.335], [12.84, 3.591, 4.064], [1.812, 9.646, 8.614], [3.052, 11.787, 2.859]]}}, "run_times": ["a learned potential's quench at 0.5 K/ps in LAMMPS, 4 melts to a run, 4 runs (400 atoms): 4,263 to 4,429 s each on 4 vCPUs (Intel Xeon).", "a learned potential's quench of 6 small cells in LAMMPS (81 atoms): 281 s on 4 vCPUs (AMD EPYC).", "r²SCAN-D3 relaxation, 6 runs (78 to 83 atoms): 95 to 276 s each on 16 vCPUs (AMD EPYC).", "r²SCAN-D3 single point, 6 runs (78 to 83 atoms): 9 to 15 s each on 16 vCPUs (AMD EPYC, Intel Xeon).", "HSE06 single point, 6 runs (78 to 83 atoms): 28 to 43 s each on 16 vCPUs (AMD EPYC, Intel Xeon)."]}